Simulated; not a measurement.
{"material": "C2/m As₂Te₃(001) on I222 Ag₂BaSnSe₄(010)", "family": "junctions of semiconductors and insulators", "design": {"substrate": "Ag2BaSnSe4", "film": "As2Te3", "fit": 1}, "method": "One abrupt interface between two stoichiometric slabs in vacuum, at 0 K, with the film strained to the substrate. Each crystal was relaxed beforehand in r²SCAN+rVV10 in VASP. The learned potential PET-MAD ranked its faces and endings, and with D3 chose the arrangement, and but for a ferromagnet set the film's thinning and inner displacements and each slab's far face, which DFT holds as they are. r²SCAN+rVV10 in our DFT code (PAW, 480 eV, dipole correction) relaxed up to 6 Å on each side of the interface, and the same atoms of each slab alone, for up to three pairs of endings. The values are those of the pair with the highest work of separation less what its two cuts cost in the potential. Band edges are those of the unstrained bulk crystals in HSE06, plus any spin–orbit shift from r²SCAN in VASP, lined up by the atoms' potentials in each slab's middle, and followed to the interface along any field there.", "check_against_measurements": {"summary": "The valence offsets were compared with published measurements on 103 pairs, whatever face was measured, and the conduction offsets on 40, many of them derived from measured gaps. They were 0.91 and 0.93 eV off (root mean square). Half of the valence offsets were within 0.38 eV, but 19 missed by over 1 eV, and the worst by 3.9 eV. Sorted afterwards, those with a face that is said to be made neutral by a partly filled plane, or with a warning of a field, did no better than predicting no change, and those with a gap of over 6 eV were about 1.2 eV off. The work and the dipole are unchecked. About a fifth of the library was added after this comparison: most of its magnets, ordered alloys and semimetals, every crystal of over 24 atoms, and those with Pr, Nd or a noble gas.", "properties": {"valence offset": {"bar": "missed, with a mean error in a change of 0.92 eV, against a bar of 0.35 and 1.76 for predicting no change", "least_change_taken_as_resolved": "0.95 eV"}, "conduction offset": {"bar": "missed, with a mean error in a change of 0.70 eV, against a bar of 0.35 and 1.42 for predicting no change", "least_change_taken_as_resolved": "0.95 eV"}}}, "known_limit": "Our DFT code often warns that a k-mesh, which is shifted off Γ, lacks the crystal's symmetry. For 107 bulk crystals with that warning, the HSE06 gaps were within 0.1 eV of VASP's. Its effect on the slabs is untested.", "warnings": ["Spin–orbit coupling may close or invert As₂Te₃'s gap, which these edges don't allow for, so they may be out by a few tenths of an eV.", "Nothing tests whether the two crystals would react, or whether this interface could be grown. Other faces, endings or oxygen contents can give very different values."], "substrate": {"formula": "Ag2BaSnSe4", "space_group": "I222", "lattice_lengths_A": [7.139, 7.479, 8.349], "face": "(010)", "cells_in_the_ending": 1, "outer_planes_before_relaxing": "Se₂, Ag₂BaSn at 1.5 Å, Se₂ at 3.0 Å", "hse06_gap_eV": 0.87, "spin_orbit_coupling_included": true, "bare_ionisation_energy_eV": 5.06, "bare_electron_affinity_eV": 4.18}, "film": {"formula": "As2Te3", "space_group": "C2/m", "lattice_lengths_A": [14.653, 4.022, 10.022], "face": "(001)", "cells_in_the_ending": 1, "outer_planes_before_relaxing": "As, Te at 1.0 Å, Te at 1.5 Å, As at 3.0 Å", "hse06_gap_eV": 0.67, "spin_orbit_coupling_included": true, "bare_ionisation_energy_eV": 4.98, "bare_electron_affinity_eV": 4.31}, "fit": "4 cells of As₂Te₃(001) on 2 of Ag₂BaSnSe₄(010), with [010] along [001], in 119.2 Å² and 216 atoms; the film is strained by +3.8% and −2.6% in the plane and −1.7% along its normal", "values": {"valence_offset_eV": 0.07, "conduction_offset_eV": -0.13, "work_of_separation_J_per_m2": 0.24, "shortest_distance_across_A": 3.17, "interface_dipole_eV": -0.01, "alignment": "between types I and II, as the two valence edges are nearly level"}, "standard_errors": {}, "definitions": {"valence_offset_eV": "The film's valence edge less the substrate's.", "conduction_offset_eV": "The film's conduction edge less the substrate's.", "work_of_separation_J_per_m2": "The energy to part the interface into two relaxed slabs, with the film still strained.", "shortest_distance_across_A": "The shortest distance between an atom of the substrate and one of the film.", "interface_dipole_eV": "How far joining raises the film's levels against the substrate's, from where a common vacuum level puts them."}, "search": ["the learned potential PET-MAD, with D3's dispersion, relaxed 32 placings, and has a work of separation of 0.24 J/m² for this one", "Ag₂BaSnSe₄ ends, before relaxing and in one cell of its face, in Se₂, Ag₂BaSn at 1.5 Å, Se₂ at 3.0 Å", "As₂Te₃ ends, before relaxing and in one cell of its face, in As, Te at 1.0 Å, Te at 1.5 Å, As at 3.0 Å"], "other_endings": [], "bonding": "shortest distance across 3.17 Å (As–Se, the film's atom first); contacts within 1.17 times their covalent radii and 0.7 Å of both atoms' shortest: none", "structure": {"cell_A": [[0.0, 8.349, 0.0], [-14.278, 0.0, 0.0], [0.0, 0.0, 67.2]], "symbols": "Se Se Ag Ag Ba Sn Se Se Se Se Ag Ag Ba Sn Se Se Se Se Ag Ag Ba Sn Se Se Se Se Ag Ag Ba Sn Se Se Se Se Ag Ag Ba Sn Se Se Se Se Ag Ag Ba Sn Se Se Se Se Ag Ag Ba Sn Se Se Se Se Ag Ag Ba Sn Se Se Se Se Ag Ag Ba Sn Se Se Se Se Ag Ag Ba Sn Se Se Se Se Ag Ag Ba Sn Se Se Se Se Ag Ag Ba Sn Se Se As Te Te As Te Te As Te Te As As Te Te As Te Te As Te Te As As Te Te As Te Te As Te Te As As Te Te As Te Te As Te Te As As Te Te As Te Te As Te Te As As Te Te As Te Te As Te Te As As Te Te As Te Te As Te Te As As Te Te As Te Te As Te Te As As Te Te As Te Te As Te Te As As Te Te As Te Te As Te Te As As Te Te As Te Te As Te Te As As Te Te As Te Te As Te Te As", "substrate_atoms": 96, "positions_from_the_learned_potential_A": [[-5.74, 6.73, 7.68], [-1.39, 1.61, 7.67], [-3.4, 1.45, 9.21], [-3.73, 6.89, 9.21], [-7.14, 4.17, 9.32], [-7.13, 0.0, 9.04], [-1.54, 6.92, 10.54], [-5.59, 1.43, 10.54], [-2.1, 2.71, 11.5], [-5.04, 5.64, 11.49], [-7.14, 5.67, 12.95], [-7.14, 2.68, 12.95], [-3.57, 0.0, 12.95], [-3.57, 4.17, 12.95], [-5.03, 2.72, 14.43], [-2.1, 5.63, 14.43], [-5.67, 6.9, 15.21], [-1.46, 1.45, 15.21], [-3.57, 1.49, 16.69], [-3.57, 6.86, 16.69], [-7.14, 4.17, 16.69], [-7.14, 0.0, 16.69], [-1.46, 6.9, 18.17], [-5.67, 1.45, 18.17], [-2.1, 2.72, 18.95], [-5.03, 5.63, 18.95], [-7.14, 5.67, 20.43], [-7.14, 2.68, 20.43], [-3.57, 0.0, 20.43], [-3.57, 4.17, 20.43], [-5.03, 2.72, 21.91], [-2.1, 5.63, 21.91], [-5.67, 6.9, 22.69], [-1.46, 1.45, 22.69], [-3.55, 1.47, 24.19], [-3.57, 6.82, 24.16], [-7.13, 4.17, 24.14], [-7.13, 0.0, 24.16], [-1.47, 6.87, 25.63], [-5.65, 1.43, 25.64], [-1.93, 2.51, 26.67], [-5.03, 5.45, 26.51], [-0.14, 5.6, 27.94], [-14.11, 2.73, 28.15], [-3.62, 8.18, 27.83], [-3.58, 3.93, 28.02], [-5.04, 2.4, 29.42], [-2.21, 5.56, 29.39], [-12.88, 6.73, 7.68], [-8.53, 1.61, 7.67], [-10.54, 1.45, 9.21], [-10.86, 6.89, 9.21], [-14.28, 4.17, 9.32], [-14.27, 0.0, 9.04], [-8.68, 6.92, 10.54], [-12.73, 1.43, 10.54], [-9.23, 2.71, 11.5], [-12.18, 5.64, 11.49], [0.0, 5.67, 12.95], [0.0, 2.68, 12.95], [-10.71, 0.0, 12.95], [-10.71, 4.17, 12.95], [-12.17, 2.72, 14.43], [-9.24, 5.63, 14.43], [-12.81, 6.9, 15.21], [-8.6, 1.45, 15.21], [-10.71, 1.49, 16.69], [-10.71, 6.86, 16.69], [0.0, 4.17, 16.69], [0.0, 0.0, 16.69], [-8.6, 6.9, 18.17], [-12.81, 1.45, 18.17], [-9.24, 2.72, 18.95], [-12.17, 5.63, 18.95], [0.0, 5.67, 20.43], [0.0, 2.68, 20.43], [-10.71, 0.0, 20.43], [-10.71, 4.17, 20.43], [-12.17, 2.72, 21.91], [-9.24, 5.63, 21.91], [-12.81, 6.9, 22.69], [-8.6, 1.45, 22.69], [-10.72, 1.51, 24.14], [-10.72, 6.86, 24.17], [-0.01, 4.17, 24.19], [-14.27, 0.0, 24.17], [-8.62, 6.92, 25.62], [-12.81, 1.5, 25.62], [-9.18, 2.87, 26.56], [-12.26, 5.73, 26.61], [-7.18, 5.65, 27.84], [-7.07, 2.68, 27.94], [-10.69, 0.18, 27.77], [-10.67, 4.33, 28.06], [-11.97, 2.71, 29.52], [-9.23, 6.06, 29.29], [-7.06, 4.77, 59.53], [-11.72, 6.85, 58.75], [-8.06, 6.85, 58.1], [-12.46, 4.76, 56.8], [-9.95, 4.76, 55.71], [-13.41, 6.85, 55.07], [-10.87, 6.85, 53.99], [-8.26, 6.81, 52.54], [-11.75, 4.75, 52.11], [-9.33, 4.73, 51.08], [-13.14, 6.88, 49.87], [-10.71, 6.86, 48.85], [-7.08, 6.89, 48.42], [-11.6, 4.74, 46.95], [-9.09, 4.74, 45.85], [-12.59, 6.87, 45.29], [-10.08, 6.85, 44.17], [-7.47, 6.81, 42.72], [-10.96, 4.75, 42.3], [-8.54, 4.73, 41.26], [-12.35, 6.88, 40.05], [-9.92, 6.86, 39.04], [-13.43, 4.81, 38.6], [-10.81, 4.74, 37.14], [-8.28, 4.7, 36.05], [-11.75, 6.84, 35.41], [-9.23, 6.79, 34.31], [-6.54, 6.72, 32.84], [-10.03, 4.61, 32.5], [-7.61, 4.57, 31.53], [-14.2, 6.85, 59.53], [-4.58, 0.59, 58.75], [-0.92, 0.59, 58.1], [-5.32, 6.85, 56.8], [-2.81, 6.85, 55.71], [-6.27, 0.59, 55.07], [-3.73, 0.59, 53.99], [-1.12, 0.54, 52.54], [-4.61, 6.84, 52.11], [-2.19, 6.82, 51.08], [-6.0, 0.62, 49.87], [-3.57, 0.6, 48.85], [-14.22, 0.63, 48.42], [-4.46, 6.83, 46.95], [-1.95, 6.83, 45.85], [-5.45, 0.61, 45.29], [-2.94, 0.59, 44.17], [-0.33, 0.54, 42.72], [-3.82, 6.84, 42.3], [-1.4, 6.82, 41.26], [-5.21, 0.62, 40.05], [-2.79, 0.6, 39.04], [-6.29, 6.89, 38.6], [-3.67, 6.83, 37.14], [-1.13, 6.93, 36.1], [-4.6, 0.56, 35.45], [-2.09, 0.63, 34.36], [-13.67, 0.77, 32.91], [-2.88, 7.08, 32.45], [-0.42, 7.03, 31.55], [-7.06, 0.59, 59.53], [-11.72, 2.67, 58.75], [-8.06, 2.68, 58.1], [-12.46, 0.58, 56.8], [-9.95, 0.58, 55.71], [-13.41, 2.67, 55.07], [-10.87, 2.68, 53.99], [-8.26, 2.63, 52.54], [-11.75, 0.58, 52.11], [-9.33, 0.55, 51.08], [-13.14, 2.7, 49.87], [-10.71, 2.69, 48.85], [-7.08, 2.72, 48.42], [-11.6, 0.57, 46.95], [-9.09, 0.57, 45.85], [-12.59, 2.7, 45.29], [-10.08, 2.68, 44.17], [-7.47, 2.63, 42.72], [-10.96, 0.58, 42.3], [-8.54, 0.55, 41.26], [-12.35, 2.7, 40.05], [-9.92, 2.69, 39.04], [-13.43, 0.63, 38.6], [-10.81, 0.57, 37.14], [-8.27, 0.49, 36.1], [-11.78, 2.67, 35.47], [-9.24, 2.64, 34.36], [-6.58, 2.56, 33.05], [-10.03, 0.5, 32.35], [-7.56, 0.54, 31.53], [-14.2, 2.68, 59.53], [-4.58, 4.76, 58.75], [-0.92, 4.77, 58.1], [-5.32, 2.67, 56.8], [-2.81, 2.67, 55.71], [-6.27, 4.76, 55.07], [-3.73, 4.77, 53.99], [-1.12, 4.72, 52.54], [-4.61, 2.66, 52.11], [-2.19, 2.64, 51.08], [-6.0, 4.79, 49.87], [-3.57, 4.77, 48.85], [-14.22, 4.81, 48.42], [-4.46, 2.66, 46.95], [-1.95, 2.65, 45.85], [-5.45, 4.78, 45.29], [-2.94, 4.77, 44.17], [-0.33, 4.72, 42.72], [-3.82, 2.66, 42.3], [-1.4, 2.64, 41.26], [-5.21, 4.79, 40.05], [-2.79, 4.77, 39.04], [-6.29, 2.72, 38.6], [-3.67, 2.66, 37.14], [-1.13, 2.81, 36.11], [-4.61, 4.77, 35.44], [-2.08, 4.79, 34.37], [-13.71, 4.86, 32.88], [-2.94, 2.77, 32.52], [-0.56, 2.8, 31.5]], "relaxed_positions_A": [[-5.74, 6.73, 7.68], [-1.39, 1.61, 7.67], [-3.4, 1.45, 9.21], [-3.73, 6.89, 9.21], [-7.14, 4.17, 9.32], [-7.13, 0.0, 9.04], [-1.54, 6.92, 10.54], [-5.59, 1.43, 10.54], [-2.1, 2.71, 11.5], [-5.04, 5.64, 11.49], [-7.14, 5.67, 12.95], [-7.14, 2.68, 12.95], [-3.57, 0.0, 12.95], [-3.57, 4.17, 12.95], [-5.03, 2.72, 14.43], [-2.1, 5.63, 14.43], [-5.67, 6.9, 15.21], [-1.46, 1.45, 15.21], [-3.57, 1.49, 16.69], [-3.57, 6.86, 16.69], [-7.14, 4.17, 16.69], [-7.14, 0.0, 16.69], [-1.46, 6.9, 18.17], [-5.67, 1.45, 18.17], [-2.1, 2.72, 18.95], [-5.03, 5.63, 18.95], [-7.14, 5.67, 20.43], [-7.14, 2.68, 20.43], [-3.57, 0.0, 20.43], [-3.57, 4.17, 20.43], [-5.03, 2.72, 21.91], [-2.1, 5.63, 21.91], [-5.67, 6.9, 22.69], [-1.46, 1.45, 22.69], [-3.52, 1.45, 24.22], [-3.59, 6.82, 24.18], [-7.13, 4.17, 24.15], [-7.13, 0.01, 24.15], [-1.48, 6.88, 25.62], [-5.64, 1.42, 25.64], [-1.93, 2.48, 26.68], [-5.02, 5.45, 26.52], [-0.16, 5.59, 27.87], [-14.12, 2.74, 28.16], [-3.6, 8.17, 27.91], [-3.6, 3.91, 28.02], [-5.08, 2.42, 29.42], [-2.16, 5.49, 29.39], [-12.88, 6.73, 7.68], [-8.53, 1.61, 7.67], [-10.54, 1.45, 9.21], [-10.86, 6.89, 9.21], [-14.28, 4.17, 9.32], [-14.27, 0.0, 9.04], [-8.68, 6.92, 10.54], [-12.73, 1.43, 10.54], [-9.23, 2.71, 11.5], [-12.18, 5.64, 11.49], [0.0, 5.67, 12.95], [0.0, 2.68, 12.95], [-10.71, 0.0, 12.95], [-10.71, 4.17, 12.95], [-12.17, 2.72, 14.43], [-9.24, 5.63, 14.43], [-12.81, 6.9, 15.21], [-8.6, 1.45, 15.21], [-10.71, 1.49, 16.69], [-10.71, 6.86, 16.69], [0.0, 4.17, 16.69], [0.0, 0.0, 16.69], [-8.6, 6.9, 18.17], [-12.81, 1.45, 18.17], [-9.24, 2.72, 18.95], [-12.17, 5.63, 18.95], [0.0, 5.67, 20.43], [0.0, 2.68, 20.43], [-10.71, 0.0, 20.43], [-10.71, 4.17, 20.43], [-12.17, 2.72, 21.91], [-9.24, 5.63, 21.91], [-12.81, 6.9, 22.69], [-8.6, 1.45, 22.69], [-10.7, 1.5, 24.16], [-10.73, 6.86, 24.18], [-0.01, 4.17, 24.2], [-14.27, 0.0, 24.16], [-8.62, 6.94, 25.62], [-12.81, 1.49, 25.62], [-9.19, 2.86, 26.54], [-12.25, 5.73, 26.59], [-7.2, 5.61, 27.79], [-7.08, 2.68, 27.91], [-10.72, 0.19, 27.83], [-10.67, 4.33, 28.05], [-11.98, 2.76, 29.52], [-9.22, 6.04, 29.26], [-7.01, 4.77, 59.53], [-11.67, 6.86, 58.75], [-8.01, 6.86, 58.11], [-12.41, 4.77, 56.8], [-9.9, 4.77, 55.71], [-13.36, 6.86, 55.07], [-10.82, 6.86, 53.99], [-8.21, 6.81, 52.54], [-11.7, 4.76, 52.11], [-9.28, 4.74, 51.08], [-13.09, 6.89, 49.87], [-10.66, 6.87, 48.85], [-7.03, 6.9, 48.42], [-11.55, 4.75, 46.95], [-9.04, 4.75, 45.85], [-12.54, 6.88, 45.29], [-10.03, 6.86, 44.18], [-7.42, 6.81, 42.72], [-10.91, 4.76, 42.3], [-8.49, 4.74, 41.26], [-12.3, 6.89, 40.05], [-9.88, 6.87, 39.04], [-13.38, 4.81, 38.61], [-10.76, 4.75, 37.14], [-8.26, 4.71, 35.98], [-11.73, 6.85, 35.44], [-9.25, 6.81, 34.31], [-6.54, 6.76, 32.98], [-10.03, 4.63, 32.46], [-7.57, 4.61, 31.59], [-14.15, 6.86, 59.53], [-4.53, 0.59, 58.75], [-0.87, 0.6, 58.11], [-5.27, 6.85, 56.8], [-2.76, 6.85, 55.71], [-6.22, 0.59, 55.07], [-3.68, 0.6, 53.99], [-1.07, 0.55, 52.54], [-4.56, 6.85, 52.11], [-2.14, 6.82, 51.08], [-5.95, 0.62, 49.87], [-3.53, 0.61, 48.85], [-14.17, 0.64, 48.42], [-4.41, 6.84, 46.95], [-1.9, 6.83, 45.85], [-5.4, 0.62, 45.29], [-2.89, 0.6, 44.18], [-0.28, 0.55, 42.72], [-3.77, 6.85, 42.3], [-1.35, 6.82, 41.26], [-5.16, 0.62, 40.05], [-2.74, 0.61, 39.04], [-6.24, 6.9, 38.61], [-3.62, 6.84, 37.14], [-1.12, 6.91, 36.0], [-4.59, 0.58, 35.46], [-2.14, 0.63, 34.31], [-13.69, 0.73, 32.99], [-2.91, 7.06, 32.42], [-0.44, 7.01, 31.57], [-7.01, 0.6, 59.53], [-11.67, 2.68, 58.75], [-8.01, 2.69, 58.11], [-12.41, 0.59, 56.8], [-9.9, 0.59, 55.71], [-13.36, 2.68, 55.07], [-10.82, 2.69, 53.99], [-8.21, 2.64, 52.54], [-11.7, 0.58, 52.11], [-9.28, 0.56, 51.08], [-13.09, 2.71, 49.87], [-10.66, 2.69, 48.85], [-7.03, 2.73, 48.42], [-11.55, 0.58, 46.95], [-9.04, 0.57, 45.85], [-12.54, 2.7, 45.29], [-10.03, 2.69, 44.18], [-7.42, 2.64, 42.72], [-10.91, 0.58, 42.3], [-8.49, 0.56, 41.26], [-12.3, 2.71, 40.05], [-9.88, 2.69, 39.04], [-13.38, 0.64, 38.61], [-10.76, 0.58, 37.14], [-8.26, 0.5, 36.03], [-11.75, 2.69, 35.47], [-9.27, 2.67, 34.32], [-6.57, 2.59, 33.11], [-10.01, 0.52, 32.33], [-7.54, 0.54, 31.57], [-14.15, 2.68, 59.53], [-4.53, 4.77, 58.75], [-0.87, 4.77, 58.11], [-5.27, 2.68, 56.8], [-2.76, 2.68, 55.71], [-6.22, 4.77, 55.07], [-3.68, 4.77, 53.99], [-1.07, 4.73, 52.54], [-4.56, 2.67, 52.11], [-2.14, 2.65, 51.08], [-5.95, 4.8, 49.87], [-3.53, 4.78, 48.85], [-14.17, 4.81, 48.42], [-4.41, 2.66, 46.95], [-1.9, 2.66, 45.85], [-5.4, 4.79, 45.29], [-2.89, 4.77, 44.18], [-0.28, 4.73, 42.72], [-3.77, 2.67, 42.3], [-1.35, 2.65, 41.26], [-5.16, 4.8, 40.05], [-2.74, 4.78, 39.04], [-6.24, 2.73, 38.61], [-3.62, 2.66, 37.14], [-1.11, 2.79, 36.03], [-4.59, 4.77, 35.47], [-2.1, 4.77, 34.36], [-13.72, 4.86, 32.94], [-2.94, 2.76, 32.46], [-0.53, 2.78, 31.53]], "largest_force_eV_per_A": 0.02}, "run_times": ["structure search with the learned potential PET-MAD and D3 (216 atoms): 404 s on 16 vCPUs (AMD EPYC).", "r²SCAN+rVV10 potentials and edges of a bulk crystal in our DFT code, 2 runs (8 to 10 atoms): 6 to 8 s each on 16 vCPUs (AMD EPYC).", "HSE06 band edges of a bulk crystal in our DFT code, 2 runs (8 to 10 atoms): 16 to 19 s each on 16 vCPUs (AMD EPYC).", "r²SCAN+rVV10 relaxation of a slab in our DFT code, 3 runs (96 to 216 atoms): 235 to 1,590 s each on 16 vCPUs (Intel Xeon).", "r²SCAN+rVV10 single point of a slab in our DFT code (216 atoms): 514 s on 60 vCPUs (AMD EPYC).", "r²SCAN+rVV10 single point of a slab in our DFT code, 2 runs (96 to 120 atoms): 166 to 204 s each on 16 vCPUs (AMD EPYC)."]}